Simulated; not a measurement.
{"formula": "Ca5Pt2Ga", "space_group": "I4/mcm", "property": "plasma frequency and Fermi velocity", "method": {"name": "r²SCAN", "program": "The DFT code and BoltzTraP2 26.3.1", "known_error": "In our tests on 28 metals, its plasma frequencies missed the measured ones by 13% in the median and were mostly too high, most of all in the magnets Fe and FeSn, at 1.7 and 2.6 times the measured."}, "notes": ["BoltzTraP2 interpolated the bands from 2266 irreducible k-points. The sums over the Fermi surface are at 300 K, without spin–orbit coupling. The plasma frequency is Drude's, unscreened. All electrons are taken to have one mean free path λ, which isn't calculated. Correlations that make electrons heavier are left out."], "values": {"plasma_frequency_eV": 1.97, "rms_fermi_velocity_1e5_m_per_s": 4.19, "resistivity_times_mean_free_path_1e-16_ohm_m2": 56.6, "lowest_plasma_frequency_eV": 1.93, "highest_plasma_frequency_eV": 1.99, "resistivity_times_mean_free_path_along_best_axis_1e-16_ohm_m2": 55.2, "resistivity_times_mean_free_path_along_worst_axis_1e-16_ohm_m2": 59.5}, "structure": {"cell": {"a": 7.743, "c": 14.208}, "sites": [["Ca", "4c", 0, 0, 0], ["Ca", "16l", 0.1718, 0.6718, 0.1377], ["Pt", "8h", 0.3745, 0.8745, 0], ["Ga", "4a", 0, 0, 0.25]], "relaxed_in": "r²SCAN", "starting_structure": "a guess, made by putting other elements into another crystal's structure, and relaxing or resizing it with learned potentials"}, "ground_state": {"method": "r²SCAN", "program": "dft", "energy_above_hull_meV_per_atom": 1, "magnetic_order": "none"}, "notes_on_the_results": {"notes": ["The plasma frequency is 1.99 eV in the ab plane and 1.93 along c, with a root mean square of 1.97. On their own k-mesh, these sums have 0.22 states per eV and atom at the Fermi level.", "The resistivity times λ is 55.2 × 10⁻¹⁶ Ω m² in the ab plane and 59.5 along c, with a harmonic mean of 56.6."]}, "run_times": {"this_property": ["r²SCAN single point with band energies, 12 runs (16 atoms, 5×5×5 k-mesh): from 9 s (bands at 27 k-points) to 88 s (bands at 1,133 k-points) on 16 vCPUs (AMD EPYC), summing to 8.5 min.", "BoltzTraP2, band interpolation and Boltzmann transport, 6 runs (16 atoms): from 4 s (6 bands, 27 irreducible k-points) to 52 s (7 bands, 2,266 irreducible k-points) on 4 vCPUs (Intel Xeon), summing to 81 s.", "Together these used 2.4 vCPU-hours."]}}